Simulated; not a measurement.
{"formula": "BaS2O7", "space_group": "P-1", "property": "elastic stiffness", "method": {"name": "r²SCAN, from the stresses under strains of about 1% with the atoms relaxed, at 0 K", "program": "dft", "known_error": "In our tests of r²SCAN on semiconductors and insulators without moments, the bulk modulus was typically 6% from the measured one (167 crystals), and the shear modulus 4%, mostly too high (57)."}, "notes": ["The constants are the independent ones, in Voigt's notation, with x along a and y in the plane of a and b.", "The first three moduli are a polycrystal's, as Hill's means of Reuss's and Voigt's bounds, and they give the sound speeds and the Debye temperature. The hydrostatic bulk modulus is a single crystal's, in the limit of zero pressure. The minimum conductivity is Cahill's estimate of what vibrations alone would carry in the same solid fully disordered, at high temperature, and isn't the crystal's.", "An elastically stable crystal can still have unstable vibrations.", "The remaining notes are on the crystal's structure and ground state.", "The gap in r²SCAN is typically 20 to 30% too narrow, by our tests."], "caution": "Some of these results are doubtful; see the notes after them.", "structure": {"cell": {"a": 5.202, "b": 8.038, "c": 10.257, "alpha": 99.65, "beta": 103.44, "gamma": 108.95}, "sites": [["Ba", "1a", 0, 0, 0], ["Ba", "1h", 0.5, 0.5, 0.5], ["S", "2i", -0.007, 0.6942, 0.2783], ["S", "2i", 0.1703, 0.6917, 0.7803], ["O", "2i", 0.0018, 0.8039, 0.18], ["O", "2i", 0.195, 0.2939, 0.6408], ["O", "2i", -0.1075, 0.7036, 0.7744], ["O", "2i", 0.1736, 0.5161, 0.8345], ["O", "2i", 0.2658, 0.6976, 0.3536], ["O", "2i", 0.2116, 0.6646, 0.6448], ["O", "2i", 0.3993, 0.8399, 0.8903]], "relaxed_in": "r²SCAN", "starting_structure": "a guess, made by putting other elements into another crystal's structure, and relaxing or resizing it with learned potentials"}, "values": {"bulk_modulus_GPa": 16.7, "shear_modulus_GPa": 6.6, "young_modulus_GPa": 17.4, "poisson_ratio": 0.33, "elastically_stable": true, "elastic_constants_GPa": {"C11": 39.4, "C12": 12.3, "C13": 16.1, "C22": 33.2, "C23": 27.0, "C33": 38.4, "C44": 17.3, "C55": 10.2, "C66": 3.9, "C14": -7.3, "C15": -1.0, "C16": -1.1, "C24": -19.8, "C25": 0.9, "C26": -0.9, "C34": -13.8, "C35": 0.4, "C36": -1.9, "C45": -2.3, "C46": 0.3, "C56": 4.5}, "density_g_per_cm3": 2.74, "hydrostatic_bulk_modulus_GPa": 8.7, "bulk_modulus_bounds_GPa": [8.7, 24.6], "shear_modulus_bounds_GPa": [3.1, 10.0], "universal_anisotropy_index": 13, "bulk_over_shear_modulus": 2.55, "young_moduli_along_x_y_z_GPa": [32.2, 5.6, 13.5], "linear_compressibilities_along_x_y_z_per_TPa": [21.2, 106, -14.7], "longitudinal_sound_speed_km_per_s": 3.05, "transverse_sound_speed_km_per_s": 1.55, "mean_sound_speed_km_per_s": 1.73, "debye_temperature_K": 193, "minimum_lattice_thermal_conductivity_W_per_m_K": 0.48}, "ground_state": {"method": "r²SCAN", "program": "dft", "energy_above_hull_meV_per_atom": 14, "magnetic_order": "none"}, "notes_on_the_results": {"notes": ["The crystal is so anisotropic that its polycrystal's moduli are only a rough guide.", "The remaining notes are on the crystal's structure and ground state.", "The crystal's relaxation moved far from the starting structure."]}, "run_times": {"this_property": ["r²SCAN relaxation in a fixed cell for the elastic constants, 13 runs (20 atoms, 60 k-points): from 15 s (4 steps) to 43 s (10 steps) on 16 vCPUs (AMD EPYC), summing to 7.2 min."]}}